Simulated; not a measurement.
{"formula": "Ti2Mn3Al", "space_group": "P6_3/mmc", "property": "plasma frequency and Fermi velocity", "method": {"name": "r²SCAN", "program": "The DFT code and BoltzTraP2 26.3.1", "known_error": "In our tests on 28 metals, its plasma frequencies missed the measured ones by 13% in the median and were mostly too high, most of all in the magnets Fe and FeSn, at 1.7 and 2.6 times the measured."}, "notes": ["BoltzTraP2 interpolated the bands from 1405 irreducible k-points. The sums over the Fermi surface are at 300 K, without spin–orbit coupling, averaged over magnetic domains. The plasma frequency is Drude's, unscreened. All electrons are taken to have one mean free path λ, which isn't calculated. Correlations that make electrons heavier are left out.", "These are the figures of the magnetic order that is given, and can change much with that order.", "The remaining notes are on the crystal's structure and ground state.", "A non-collinear magnetic order, of which none was calculated, may be lower.", "r²SCAN can give a metal moments that are too large, or that the real one lacks, and can choose the wrong order."], "caution": "The crystal's structure or ground state is in some doubt; see the notes after the results.", "values": {"plasma_frequency_eV": 1.84, "rms_fermi_velocity_1e5_m_per_s": 1.56, "resistivity_times_mean_free_path_1e-16_ohm_m2": 25.3, "lowest_plasma_frequency_eV": 1.77, "highest_plasma_frequency_eV": 1.87, "resistivity_times_mean_free_path_along_best_axis_1e-16_ohm_m2": 25.0, "resistivity_times_mean_free_path_along_worst_axis_1e-16_ohm_m2": 25.5}, "structure": {"cell": {"a": 4.994, "c": 8.134}, "sites": [["Ti", "4f", "1/3", "2/3", 0.0681], ["Mn", "6h", 0.8273, 0.6546, 0.25], ["Al", "2a", 0, 0, 0]], "relaxed_in": "r²SCAN", "starting_structure": "a guess, made by putting other elements into a known structure and scaling its cell"}, "ground_state": {"method": "r²SCAN", "program": "dft", "energy_above_hull_meV_per_atom": 50, "magnetic_order": "antiferromagnetic"}, "notes_on_the_results": {"notes": ["The plasma frequency is 1.87 eV in the ab plane and 1.77 along c, with a root mean square of 1.84. On their own k-mesh, these sums have 0.77 states per eV and atom at the Fermi level.", "The resistivity times λ is 25.5 × 10⁻¹⁶ Ω m² in the ab plane and 25.0 along c, with a harmonic mean of 25.3.", "The remaining notes are on the crystal's structure and ground state.", "In its magnetic order, a distortion strains the crystal by up to 3.0% and shifts atoms by up to 0.04 Å, which is averaged out in the structure that is given."]}, "run_times": {"this_property": ["r²SCAN single point with band energies, 9 runs (12 atoms, 500 k-points, spin-polarised): from 30 s (bands at 93 k-points) to 84 s (bands at 320 k-points) on 16 vCPUs (AMD EPYC), summing to 8.9 min.", "BoltzTraP2, band interpolation and Boltzmann transport, 4 runs (12 atoms, 20 bands): from 5 s (93 irreducible k-points) to 17 s (1,405 irreducible k-points) on 4 vCPUs (AMD EPYC), summing to 33 s.", "Together these used 2.4 vCPU-hours."]}}